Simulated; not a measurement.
{"series": "On GaF₃(01-12) at its fivefold site, one Ga atom takes one THF after another", "what_changes": "their number", "about": "These values are gathered from the members' own records, and the series may have further members that aren't given here. A pair of members is compared in the methods that have both. The methods disagree on it if two put it in opposite orders, each by more than any stated margin, and it's otherwise too close to tell if one is within that margin. Signs are counted likewise. A percentage is null where the mean size is within the margin. Agreement between methods doesn't show that they're right.", "quantities": [{"quantity": "the energy of the whole removal from this site, in eV", "methods_and_checks": ["A model of a step in thermal atomic layer etching. Materials and reagents are varied systematically, so this pair needn't be a known or workable etch. Each value is the energy of its equation's right side less the left, so a large positive one is a very unfavourable step. What isn't in square brackets is a gas. Each gas is the one written molecule, though some would condense or form dimers, as those of Al and Ga do strongly. Plane-wave PAW DFT, with no zero-point terms. Learned potentials proposed the structures, r²SCAN+rVV10 converged them, and any other method is a single point on those. RPBE has no dispersion term, so can put a state that dispersion binds, as it does a large adsorbed molecule, far too high. This sort of step hasn't been checked against measurements on surfaces. With two or more ligands on the atom, one search alone can miss a far lower form. "], "members": [{"member": "1", "note": "[surface] + THF → [vacancy] + GaF₃(THF). In r²SCAN+rVV10 the vacancy can heal by 1.1 eV.", "r²SCAN+rVV10": 3.23, "HSE06-D3(BJ)": 2.87, "rev-vdW-DF2": 2.44, "RPBE": 1.4, "ωB97M-V": 3.08}, {"member": "2", "note": "[surface] + 2 THF → [vacancy] + GaF₃(THF)₂. In r²SCAN+rVV10 the vacancy can heal by 1.1 eV.", "r²SCAN+rVV10": 2.36, "HSE06-D3(BJ)": 2.17, "rev-vdW-DF2": 1.74, "RPBE": 1.17, "ωB97M-V": 2.26}], "agreement": {"margin": 0.03, "all methods but RPBE": {"on_each_member's_sign": {"agree": 2, "disagree": 0}, "on_each_pair's_order": {"agree": 1, "disagree": 0}}, "all methods": {"on_each_member's_sign": {"agree": 2, "disagree": 0}, "on_each_pair's_order": {"agree": 1, "disagree": 0}}, "HSE06-D3(BJ) against r²SCAN+rVV10": {"on_each_member's_sign": {"agree": 2, "disagree": 0}, "on_each_pair's_order": {"agree": 1, "disagree": 0}, "mean_difference": -0.275, "mean_absolute_difference_as_percent_of_the_mean_size": 9.8, "mean_absolute_difference_in_changes_between_members_as_percent_of_their_mean_size": 19.5}, "rev-vdW-DF2 against r²SCAN+rVV10": {"on_each_member's_sign": {"agree": 2, "disagree": 0}, "on_each_pair's_order": {"agree": 1, "disagree": 0}, "mean_difference": -0.705, "mean_absolute_difference_as_percent_of_the_mean_size": 25.2, "mean_absolute_difference_in_changes_between_members_as_percent_of_their_mean_size": 19.5}, "ωB97M-V against r²SCAN+rVV10": {"on_each_member's_sign": {"agree": 2, "disagree": 0}, "on_each_pair's_order": {"agree": 1, "disagree": 0}, "mean_difference": -0.125, "mean_absolute_difference_as_percent_of_the_mean_size": 4.5, "mean_absolute_difference_in_changes_between_members_as_percent_of_their_mean_size": 5.7}, "RPBE against r²SCAN+rVV10": {"on_each_member's_sign": {"agree": 2, "disagree": 0}, "on_each_pair's_order": {"agree": 1, "disagree": 0}, "mean_difference": -1.51, "mean_absolute_difference_as_percent_of_the_mean_size": 54.0, "mean_absolute_difference_in_changes_between_members_as_percent_of_their_mean_size": 73.6}}}, {"quantity": "the energy of the whole removal from the bulk crystal, in eV", "methods_and_checks": ["A model of a step in thermal atomic layer etching. Materials and reagents are varied systematically, so this pair needn't be a known or workable etch. Each value is the energy of its equation's right side less the left, so a large positive one is a very unfavourable step. What isn't in square brackets is a gas. Each gas is the one written molecule, though some would condense or form dimers, as those of Al and Ga do strongly. Plane-wave PAW DFT, with no zero-point terms. Learned potentials proposed the structures, r²SCAN+rVV10 converged them, and any other method is a single point on those. RPBE has no dispersion term, so can put a state that dispersion binds, as it does a large adsorbed molecule, far too high. This sort of step hasn't been checked against measurements on surfaces. With two or more ligands on the atom, one search alone can miss a far lower form. "], "members": [{"member": "1", "note": "[Ga's share of the crystal] + THF → GaF₃(THF).", "r²SCAN+rVV10": 1.4, "HSE06-D3(BJ)": 1.16, "rev-vdW-DF2": 0.92, "RPBE": 0.26, "ωB97M-V": 1.29}, {"member": "2", "note": "[Ga's share of the crystal] + 2 THF → GaF₃(THF)₂.", "r²SCAN+rVV10": 0.53, "HSE06-D3(BJ)": 0.46, "rev-vdW-DF2": 0.23, "RPBE": 0.03, "ωB97M-V": 0.46}], "agreement": {"margin": 0.03, "all methods but RPBE": {"on_each_member's_sign": {"agree": 2, "disagree": 0}, "on_each_pair's_order": {"agree": 1, "disagree": 0}}, "all methods": {"on_each_member's_sign": {"agree": 1, "disagree": 0, "too_close_to_tell": 1}, "on_each_pair's_order": {"agree": 1, "disagree": 0}}, "HSE06-D3(BJ) against r²SCAN+rVV10": {"on_each_member's_sign": {"agree": 2, "disagree": 0}, "on_each_pair's_order": {"agree": 1, "disagree": 0}, "mean_difference": -0.155, "mean_absolute_difference_as_percent_of_the_mean_size": 16.1, "mean_absolute_difference_in_changes_between_members_as_percent_of_their_mean_size": 19.5}, "rev-vdW-DF2 against r²SCAN+rVV10": {"on_each_member's_sign": {"agree": 2, "disagree": 0}, "on_each_pair's_order": {"agree": 1, "disagree": 0}, "mean_difference": -0.39, "mean_absolute_difference_as_percent_of_the_mean_size": 40.4, "mean_absolute_difference_in_changes_between_members_as_percent_of_their_mean_size": 20.7}, "ωB97M-V against r²SCAN+rVV10": {"on_each_member's_sign": {"agree": 2, "disagree": 0}, "on_each_pair's_order": {"agree": 1, "disagree": 0}, "mean_difference": -0.09, "mean_absolute_difference_as_percent_of_the_mean_size": 9.3, "mean_absolute_difference_in_changes_between_members_as_percent_of_their_mean_size": 4.6}, "RPBE against r²SCAN+rVV10": {"on_each_member's_sign": {"agree": 1, "disagree": 0, "too_close_to_tell": 1}, "on_each_pair's_order": {"agree": 1, "disagree": 0}, "mean_difference": -0.82, "mean_absolute_difference_as_percent_of_the_mean_size": 85.0, "mean_absolute_difference_in_changes_between_members_as_percent_of_their_mean_size": 73.6}}}]}